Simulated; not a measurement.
{"formula": "Cs3OAt", "space_group": "P6_3/mmc", "property": "band gap", "method": {"name": "HSE06, without phonons or spin–orbit coupling, but for the values that name the coupling", "program": "dft", "known_error": "In our tests on 150 semiconductors to which it gave 1 to 4 eV, HSE06 missed the measured gap by 0.3 eV on average, and was up to about 1 eV too narrow in ionic ones."}, "notes": ["The change that spin–orbit coupling makes to the gap is from HSE06 made self-consistent with it.", "The remaining notes are on the crystal's structure and ground state.", "Rough estimates, from structures that learned potentials relaxed, put some other structures of this formula higher, and DFT didn't calculate them.", "Nearly all the compounds of At from which the hull is built are copies of like elements' compounds, so a missing competing phase is likelier than usual.", "Spin–orbit coupling, left out unless a result names it, is strong in At. In our r²SCAN tests it raised four astatides' formation energies by 0.2 eV per At atom, lowered KAtF₄'s by as much, and narrowed the astatides' gaps by up to 0.9 eV."], "structure": {"cell": {"a": 8.099, "c": 7.098}, "sites": [["Cs", "6h", 0.8449, 0.6898, 0.25], ["O", "2a", 0, 0, 0], ["At", "2c", "1/3", "2/3", 0.25]], "relaxed_in": "r²SCAN+rVV10", "starting_structure": "a guess, made by putting other elements into another crystal's structure, with its cell estimated from like compounds, by learned potentials and a fit to DFT's volumes"}, "values": {"band_gap_eV": 2.54, "gap_type": "direct", "valence_top_at": "Γ", "conduction_bottom_at": "Γ", "least_direct_gap_eV": 2.54, "band_gap_with_spin_orbit_eV": 2.5, "least_direct_gap_with_spin_orbit_eV": 2.5}, "ground_state": {"method": "r²SCAN+rVV10", "program": "dft", "energy_above_hull_meV_per_atom": 0, "band_gap_eV": 1.83, "band_gap_with_spin_orbit_eV": 1.82, "magnetic_order": "none"}, "run_times": {"this_property": ["HSE06 single point with band energies (10 atoms, 36 k-points, bands at 2 k-points): 74 s on 16 vCPUs (Intel Xeon).", "HSE06 single point (10 atoms, 12 k-points): 14 s on 16 vCPUs (Intel Xeon).", "HSE06+SOC single point (10 atoms, 12 k-points): 4.0 min on 16 vCPUs (Intel Xeon).", "Together these used 87 vCPU-minutes."]}}